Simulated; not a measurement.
{"series": "Adsorption of the halogens on amorphous HfO₂ with 6.7 OH per nm²", "what_changes": "the halogen", "about": "These values are gathered from the members' own records, and the series may have further members that aren't given here. A pair of members is compared in the methods that have both. The methods disagree on it if two put it in opposite orders, each by more than any stated margin, and it's otherwise too close to tell if one is within that margin. Signs are counted likewise. A percentage is null where the mean size is within the margin. Agreement between methods doesn't show that they're right.", "quantities": [{"quantity": "adsorption energy, in eV", "methods_and_checks": ["Plane-wave PAW DFT, with one adsorbate in a periodic slab's cell. A learned potential proposed the poses, r²SCAN+rVV10 relaxed the best, and the other functionals took its lowest structure, which they relaxed again on metals and left as it was elsewhere, so another form may be lower in them. Each value is for the lowest structure found in which the adsorbate stays whole, counted from the clean slab and the free adsorbate, and is negative for binding. A member that reacted in every start, or in effect in its lowest structure, is missing. Reactions weren't searched for and no barrier was calculated, so a member with no remark on a lower product may be only metastable too. Members can also differ in their cell, as each one's coverage shows, and unlike surfaces in their slab's thickness and in how fully they're ended."], "members": [{"member": "Cl2", "note": "0.8 per nm²; Cl partly bonded to the surface's Hf at 3.31 Å, hydrogen-bonded, reaching below the outermost atoms; its class is unchecked against measurements", "r²SCAN+rVV10": -0.68, "rev-vdW-DF2": -0.62, "RPBE-D3": -0.52, "HSE06-D3": -0.59, "ωB97M-V": -0.39}, {"member": "Br2", "note": "0.8 per nm²; Br partly bonded to the surface's Hf at 3.37 Å, hydrogen-bonded, reaching below the outermost atoms; its class is unchecked against measurements", "r²SCAN+rVV10": -0.84, "rev-vdW-DF2": -0.74, "RPBE-D3": -0.68, "HSE06-D3": -0.83, "ωB97M-V": -0.58}], "agreement": {"margin": 0.05, "all methods": {"on_each_member's_sign": {"agree": 2, "disagree": 0}, "on_each_pair's_order": {"agree": 1, "disagree": 0}}, "rev-vdW-DF2 against r²SCAN+rVV10": {"on_each_member's_sign": {"agree": 2, "disagree": 0}, "on_each_pair's_order": {"agree": 1, "disagree": 0}, "mean_difference": 0.08, "mean_absolute_difference_as_percent_of_the_mean_size": 10.5, "mean_absolute_difference_in_changes_between_members_as_percent_of_their_mean_size": 25.0}, "RPBE-D3 against r²SCAN+rVV10": {"on_each_member's_sign": {"agree": 2, "disagree": 0}, "on_each_pair's_order": {"agree": 1, "disagree": 0}, "mean_difference": 0.16, "mean_absolute_difference_as_percent_of_the_mean_size": 21.1, "mean_absolute_difference_in_changes_between_members_as_percent_of_their_mean_size": 0.0}, "HSE06-D3 against r²SCAN+rVV10": {"on_each_member's_sign": {"agree": 2, "disagree": 0}, "on_each_pair's_order": {"agree": 1, "disagree": 0}, "mean_difference": 0.05, "mean_absolute_difference_as_percent_of_the_mean_size": 6.6, "mean_absolute_difference_in_changes_between_members_as_percent_of_their_mean_size": 50.0}, "ωB97M-V against r²SCAN+rVV10": {"on_each_member's_sign": {"agree": 2, "disagree": 0}, "on_each_pair's_order": {"agree": 1, "disagree": 0}, "mean_difference": 0.275, "mean_absolute_difference_as_percent_of_the_mean_size": 36.2, "mean_absolute_difference_in_changes_between_members_as_percent_of_their_mean_size": 18.8}}}]}